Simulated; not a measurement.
{"formula": "Ba3Zn10In", "space_group": "Immm", "property": "Bader charges", "method": {"name": "r²SCAN, with Bader's analysis of the density", "program": "our DFT code", "known_error": "In our tests on over 100 crystals, our DFT code's and VASP's mean charges of an element differed by 0.01 e in the median, and by about 0.3 e at most, in perchlorates, where our DFT code's match a calculation with all the electrons."}, "notes": ["Sites are numbered by element in the order of the structure's list, and are given only where an element's atoms differ by 0.05 e or more.", "A Bader charge is not an oxidation state: in a salt it's usually smaller, and in an alloy it also counts how the atoms share the space.", "Our own script averages the atoms' charges, and gives any maximum of the density on a bond between two like atoms of a non-metal or metalloid to those atoms.", "Electrons between the atoms, as in an electride, count as an atom's unless the density has a maximum there."], "caution": "The crystal's structure or ground state is in some doubt; see the notes after the results.", "values": {"mean_charges_e": {"Ba": 1.15, "Zn": -0.31, "In": -0.37}, "charges_of_unlike_sites_e": {"Ba1": 1.18, "Ba2": 1.13, "Zn1": -0.19, "Zn2": -0.29, "Zn3": -0.38}, "mean_basin_volumes_Å3": {"Ba": 25.9, "Zn": 20.9, "In": 27.2}}, "structure": {"cell": {"a": 4.698, "b": 9.534, "c": 14.028}, "sites": [["Ba", "2a", 0, 0, 0], ["Ba", "4i", 0, 0, 0.3013], ["Zn", "4h", 0, 0.2067, 0.5], ["Zn", "8l", 0, 0.2752, 0.1415], ["Zn", "8l", 0, 0.3559, 0.3398], ["In", "2d", 0.5, 0, 0.5]], "relaxed_in": "r²SCAN", "starting_structure": "a guess, made by putting other elements into another crystal's structure, and relaxing or resizing it with learned potentials"}, "ground_state": {"method": "r²SCAN", "program": "our DFT code", "energy_above_hull_meV_per_atom": 113, "magnetic_order": "none"}, "notes_on_the_results": {"notes": ["The remaining notes are on the crystal's structure and ground state.", "Started from a learned potential's guess instead, DFT relaxes the crystal into another form, with space group Immm and 23.05 Å³ per atom, which is 20 meV per atom lower, and which the energy above the hull doesn't count."]}, "run_times": {"this_property": ["Our DFT code, r²SCAN single point with Bader charges (14 atoms, 288 k-points): 24 s on 16 vCPUs (Intel Xeon)."]}}